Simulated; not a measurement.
{"series": "Paramagnetic defects on a site of Si in zircon, ZrSiO₄, at the charge 0", "what_changes": "what is there (a small v is a vacancy)", "about": "These values are gathered from the members' own records, and the series may have further members that aren't given here. A pair of members is compared in the methods that have both. The methods disagree on it if two put it in opposite orders, each by more than any stated margin, and it's otherwise too close to tell if one is within that margin. Signs are counted likewise. A percentage is null where the mean size is within the margin. Agreement between methods doesn't show that they're right.", "quantities": [{"quantity": "the principal hyperfine coupling of ¹⁷O, for the shell and along the axis where it's largest in HSE06, in MHz", "methods_and_checks": ["These are calculated by DFT in VASP, in HSE06, a dielectric-dependent PBE0, r²SCAN and PBEsol, all at HSE06's static structure, with no spin–orbit coupling. Even in the hybrids, a small isotropic part can be off by tens of per cent or more for that reason, as each record's tests on radicals show. Each cell has one k-point. For the same spin density a coupling goes as 1/S. Against measured couplings, HSE06's median error in size was 7% for nuclei other than transition-metal guests' own, which passed our check, and 39% for those, which missed it: d³ and d⁵ ions were too small, and the d⁷ and d⁸ ions of Co, Ni and Cu too large."], "members": [{"member": "Al_Si, S = 1/2", "note": "a small coupling of Zr is rough; perhaps not the lowest state", "HSE06": -299.0, "DD-PBE0": -302.0, "r²SCAN": -288.0, "PBEsol": -159.0}, {"member": "P_Si, S = 1/2", "note": "a small coupling of Zr is rough; the PAW file's error in its metal's a is large; never the lowest charge", "HSE06": 8.59, "DD-PBE0": 8.39, "r²SCAN": 3.71, "PBEsol": 6.1}, {"member": "v_Si, S = 1", "note": "a small coupling of Zr is rough; perhaps not the lowest state", "HSE06": -98.4, "DD-PBE0": -98.8, "PBEsol": -66.6}]}, {"quantity": "the principal hyperfine coupling of ²⁹Si, for the shell and along the axis where it's largest in HSE06, in MHz", "methods_and_checks": ["These are calculated by DFT in VASP, in HSE06, a dielectric-dependent PBE0, r²SCAN and PBEsol, all at HSE06's static structure, with no spin–orbit coupling. Even in the hybrids, a small isotropic part can be off by tens of per cent or more for that reason, as each record's tests on radicals show. Each cell has one k-point. For the same spin density a coupling goes as 1/S. Against measured couplings, HSE06's median error in size was 7% for nuclei other than transition-metal guests' own, which passed our check, and 39% for those, which missed it: d³ and d⁵ ions were too small, and the d⁷ and d⁸ ions of Co, Ni and Cu too large."], "members": [{"member": "Al_Si, S = 1/2", "note": "a small coupling of Zr is rough; perhaps not the lowest state", "HSE06": 1.92, "DD-PBE0": 1.85, "r²SCAN": 3.32, "PBEsol": 3.52}, {"member": "P_Si, S = 1/2", "note": "a small coupling of Zr is rough; the PAW file's error in its metal's a is large; never the lowest charge", "HSE06": -1.23, "DD-PBE0": -1.17, "r²SCAN": -1.79, "PBEsol": -1.31}, {"member": "v_Si, S = 1", "note": "a small coupling of Zr is rough; perhaps not the lowest state", "HSE06": 0.9, "DD-PBE0": 0.89, "r²SCAN": 1.09, "PBEsol": 1.14}], "agreement": {"margin": 1.0, "all methods": {"on_each_member's_sign": {"agree": 2, "disagree": 0, "too_close_to_tell": 1}, "on_each_pair's_order": {"agree": 2, "disagree": 0, "too_close_to_tell": 1}}, "DD-PBE0 against HSE06": {"on_each_member's_sign": {"agree": 2, "disagree": 0, "too_close_to_tell": 1}, "on_each_pair's_order": {"agree": 2, "disagree": 0, "too_close_to_tell": 1}, "mean_difference": -0.00667, "mean_absolute_difference_as_percent_of_the_mean_size": 3.5, "mean_absolute_difference_in_changes_between_members_as_percent_of_their_mean_size": 4.1}, "r²SCAN against HSE06": {"on_each_member's_sign": {"agree": 2, "disagree": 0, "too_close_to_tell": 1}, "on_each_pair's_order": {"agree": 3, "disagree": 0}, "mean_difference": 0.343, "mean_absolute_difference_as_percent_of_the_mean_size": 53.1, "mean_absolute_difference_in_changes_between_members_as_percent_of_their_mean_size": 62.2}, "PBEsol against HSE06": {"on_each_member's_sign": {"agree": 2, "disagree": 0, "too_close_to_tell": 1}, "on_each_pair's_order": {"agree": 3, "disagree": 0}, "mean_difference": 0.587, "mean_absolute_difference_as_percent_of_the_mean_size": 47.4, "mean_absolute_difference_in_changes_between_members_as_percent_of_their_mean_size": 53.3}}}, {"quantity": "the principal hyperfine coupling of ⁹¹Zr, for the shell and along the axis where it's largest in HSE06, in MHz", "methods_and_checks": ["These are calculated by DFT in VASP, in HSE06, a dielectric-dependent PBE0, r²SCAN and PBEsol, all at HSE06's static structure, with no spin–orbit coupling. Even in the hybrids, a small isotropic part can be off by tens of per cent or more for that reason, as each record's tests on radicals show. Each cell has one k-point. For the same spin density a coupling goes as 1/S. Against measured couplings, HSE06's median error in size was 7% for nuclei other than transition-metal guests' own, which passed our check, and 39% for those, which missed it: d³ and d⁵ ions were too small, and the d⁷ and d⁸ ions of Co, Ni and Cu too large."], "members": [{"member": "Al_Si, S = 1/2", "note": "a small coupling of Zr is rough; perhaps not the lowest state", "HSE06": 10.0, "DD-PBE0": 9.98, "r²SCAN": 8.2, "PBEsol": 5.63}, {"member": "P_Si, S = 1/2", "note": "a small coupling of Zr is rough; the PAW file's error in its metal's a is large; never the lowest charge", "HSE06": 216.0, "DD-PBE0": 236.0, "r²SCAN": 199.0, "PBEsol": 119.0}, {"member": "v_Si, S = 1", "note": "a small coupling of Zr is rough; perhaps not the lowest state", "HSE06": -5.78, "DD-PBE0": -5.55, "r²SCAN": -5.6, "PBEsol": -6.49}], "agreement": {"margin": 1.0, "all methods": {"on_each_member's_sign": {"agree": 3, "disagree": 0}, "on_each_pair's_order": {"agree": 3, "disagree": 0}}, "DD-PBE0 against HSE06": {"on_each_member's_sign": {"agree": 3, "disagree": 0}, "on_each_pair's_order": {"agree": 3, "disagree": 0}, "mean_difference": 6.74, "mean_absolute_difference_as_percent_of_the_mean_size": 8.7, "mean_absolute_difference_in_changes_between_members_as_percent_of_their_mean_size": 9.0}, "r²SCAN against HSE06": {"on_each_member's_sign": {"agree": 3, "disagree": 0}, "on_each_pair's_order": {"agree": 3, "disagree": 0}, "mean_difference": -6.21, "mean_absolute_difference_as_percent_of_the_mean_size": 8.2, "mean_absolute_difference_in_changes_between_members_as_percent_of_their_mean_size": 7.7}, "PBEsol against HSE06": {"on_each_member's_sign": {"agree": 3, "disagree": 0}, "on_each_pair's_order": {"agree": 3, "disagree": 0}, "mean_difference": -34.0, "mean_absolute_difference_as_percent_of_the_mean_size": 44.0, "mean_absolute_difference_in_changes_between_members_as_percent_of_their_mean_size": 43.4}}}]}